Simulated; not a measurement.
{"formula": "BeS", "space_group": "P6_3mc", "property": "elastic stiffness", "method": {"name": "r²SCAN, from the stresses under strains of about 1% with the atoms relaxed, at 0 K", "program": "dft", "known_error": "In our tests of r²SCAN on semiconductors and insulators without moments, the bulk modulus was typically 6% from the measured one (167 crystals), and the shear modulus 4%, mostly too high (57)."}, "notes": ["The constants are the independent ones, in Voigt's notation, with x along a and y in the plane of a and b.", "The first three moduli are a polycrystal's, as Hill's means of Reuss's and Voigt's bounds, and they give the sound speeds and the Debye temperature. The hydrostatic bulk modulus is a single crystal's, in the limit of zero pressure. The minimum conductivity is Cahill's estimate of what vibrations alone would carry in the same solid fully disordered, at high temperature, and isn't the crystal's.", "An elastically stable crystal can still have unstable vibrations.", "The remaining notes are on the crystal's structure and ground state.", "The gap in r²SCAN is typically 20 to 30% too narrow, by our tests."], "values": {"bulk_modulus_GPa": 97.4, "shear_modulus_GPa": 70.0, "young_modulus_GPa": 169, "poisson_ratio": 0.21, "elastically_stable": true, "elastic_constants_GPa": {"C11": 197, "C12": 56.2, "C13": 39.0, "C33": 215, "C44": 62.2}, "density_g_per_cm3": 2.36, "hydrostatic_bulk_modulus_GPa": 97.4, "bulk_modulus_bounds_GPa": [97.4, 97.4], "shear_modulus_bounds_GPa": [69.4, 70.5], "universal_anisotropy_index": 0.08, "bulk_over_shear_modulus": 1.39, "young_moduli_along_x_y_z_GPa": [177, 177, 203], "linear_compressibilities_along_x_y_z_per_TPa": [3.43, 3.43, 3.41], "longitudinal_sound_speed_km_per_s": 8.98, "transverse_sound_speed_km_per_s": 5.44, "mean_sound_speed_km_per_s": 6.01, "debye_temperature_K": 735, "minimum_lattice_thermal_conductivity_W_per_m_K": 1.9}, "measured": ["Measured on BeS (F-43m): bulk modulus 105 GPa.", "Measured on BeS (ZnS type, F-43m): density 2.36 g/cm³.", "Measured on BeS (cubic, F-43m): density 2.36 g/cm³ (298 K)."], "structure": {"cell": {"a": 3.442, "c": 56.259}, "sites": [["Be", "2a", 0, 0, 0], ["Be", "2a", 0, 0, 0.1499], ["Be", "2a", 0, 0, 0.2999], ["Be", "2b", "1/3", "2/3", 0.05], ["Be", "2b", "1/3", "2/3", 0.1999], ["Be", "2b", "1/3", "2/3", 0.3498], ["Be", "2b", "1/3", "2/3", 0.45], ["Be", "2b", "1/3", "2/3", 0.6], ["Be", "2b", "1/3", "2/3", 0.7499], ["Be", "2b", "1/3", "2/3", 0.8999], ["S", "2a", 0, 0, 0.0375], ["S", "2a", 0, 0, 0.1874], ["S", "2a", 0, 0, 0.3373], ["S", "2b", "1/3", "2/3", 0.0875], ["S", "2b", "1/3", "2/3", 0.2374], ["S", "2b", "1/3", "2/3", 0.3873], ["S", "2b", "1/3", "2/3", 0.4875], ["S", "2b", "1/3", "2/3", 0.6374], ["S", "2b", "1/3", "2/3", 0.7874], ["S", "2b", "1/3", "2/3", 0.9375]], "relaxed_in": "r²SCAN", "starting_structure": "a guess, made by putting other elements into another crystal's structure, and relaxing or resizing it with learned potentials"}, "ground_state": {"method": "r²SCAN", "program": "dft", "energy_above_hull_meV_per_atom": 0, "magnetic_order": "none"}, "run_times": {"this_property": ["r²SCAN relaxation in a fixed cell for the elastic constants, 5 runs (40 atoms, 81 k-points): from 22 s to 53 s (both of those: 3 steps) on 16 vCPUs (AMD EPYC), summing to 2.9 min."]}}